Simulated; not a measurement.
{"title": "Ordered monolayers of R–OH (R = butyl) on bare Au(111)", "method": "Plane-wave PAW DFT in VASP 6.6.1, at 0 K with no vibrations. rev-vdW-DF2 relaxed the structures, and r²SCAN+rVV10, optB88-vdW and BEEF-vdW are single points on those. The three vdW-DFs use VASP's recommended PAW datasets at 500 eV, and r²SCAN+rVV10 harder ones at 600 eV. The single points have real-space projectors, a dipole correction and on a metal a finer mesh of k-points than the relaxations. Smearing is Gaussian, of 0.15 eV on a metal and otherwise 0.03, and energies are extrapolated to none. At each density, rigid molecules with extended chains were packed from random starts, the learned potential PET-MAD-S with D3 relaxed and varied the best of those, and DFT relaxed the lowest few. The free molecule is the lowest of up to four conformers, with its chain extended.", "known_errors": "This kind of calculation missed our marks against measured monolayers, each of which was compared at its measured density, or else at the one with the lowest energy per molecule. For 33 layers the change of work function was off by 0.5 to 0.6 eV (69 to 87%, by the functional), mostly too negative, which is about as poor as guessing one value. Only 8 of those were measured from a clean face, and there rev-vdW-DF2 was off by 0.4 eV (56%). The tilts of 22 were off by 23° (109%), mostly too large. The thicknesses of 13 were off by 18%, and the densities of 18 by 19%, both mostly too small. The energies are unchecked. A second, harder search of 55 random layers found a packing over 0.1 eV lower for 3 of them, by up to 0.3 eV (16%). It moved their changes of work function, which depend strongly on the packing, by about 0.14 eV (12%) on average, and by up to 1.6 eV. Finer k-points moved 16 layers' energies by at most 0.02 eV (0.3% on average). The layer is a perfect crystal with at most three molecules in its cell, on a flat face. So small a cell can space the heads unevenly, which overstates a layer's crowding. A real layer has disordered chains, domains and pinholes, and may rebuild the face, as thiolates do on Cu, Ag and Au by binding adatoms. The search started from the stated form of the head, with acidic protons free to move, so another form may be lower. No barrier to forming the layer, or to its falling apart, was calculated. The energies leave out the entropy that a gas loses on binding, and any solvent, so they don't by themselves say which density forms. ", "face": {"name": "bare Au(111)", "made": "The slab was cut from the bulk crystal, with 4 atomic layers. The lowest 2 are held at the bulk's places. It keeps the lattice constants of r²SCAN+rVV10, and was relaxed again in each layer's own cell.", "caveat": "The slab lacks the real face's herringbone reconstruction."}, "molecule": {"formula": "C₄H₁₀O", "smiles": "OCCCC", "R": "butyl"}, "equation": "R–OH → RO* + ½ H₂", "notation": "* marks what is on the face, and a negative energy is downhill from the clean face and the gas. A tilt is from the face's normal, and the thickness runs from the clean face's highest atom to each molecule's highest, both other than H, and is averaged over the cell's molecules. The change of work function is that of the vacuum level over the face, against that under the slab.", "layers": [{"molecules_per_nm²": 5.49, "area_per_molecule_Å²": 18.2, "molecules_in_the_cell": 2, "k_points": "6×9", "energy_of_the_equation_per_molecule_eV": {"rev-vdW-DF2": 0.6, "r²SCAN+rVV10": 0.56, "optB88-vdW": 0.44, "BEEF-vdW": 1.03}, "energy_per_area_in_rev-vdW-DF2_eV_per_nm²": 3.3, "change_of_work_function_eV": {"rev-vdW-DF2": -0.73, "r²SCAN+rVV10": -0.55, "optB88-vdW": -0.67, "BEEF-vdW": -0.46}, "work_function_of_the_clean_slab_eV": {"rev-vdW-DF2": 5.48, "r²SCAN+rVV10": 5.28, "optB88-vdW": 5.49, "BEEF-vdW": 5.37}, "tilt_of_each_tail_degrees": [35, 21], "thickness_Å": 6.1, "gauche_bonds_within_the_cell's_tails": 0, "each_molecule's_bonds_to_the_face_Å": ["O–Au 2.28, O–Au 2.30, O–Au 2.33", "O–Au 2.12"], "packings_relaxed_with_the_potential": 80, "DFT's_other_packings_above_it_eV_per_molecule": [0.06, 0.08]}, {"molecules_per_nm²": 4.58, "area_per_molecule_Å²": 21.8, "molecules_in_the_cell": 1, "k_points": "9×9", "energy_of_the_equation_per_molecule_eV": {"rev-vdW-DF2": 0.56, "r²SCAN+rVV10": 0.53, "optB88-vdW": 0.39, "BEEF-vdW": 0.88}, "energy_per_area_in_rev-vdW-DF2_eV_per_nm²": 2.6, "change_of_work_function_eV": {"rev-vdW-DF2": -0.92, "r²SCAN+rVV10": -0.78, "optB88-vdW": -0.87, "BEEF-vdW": -0.69}, "work_function_of_the_clean_slab_eV": {"rev-vdW-DF2": 5.44, "r²SCAN+rVV10": 5.25, "optB88-vdW": 5.46, "BEEF-vdW": 5.34}, "tilt_of_each_tail_degrees": [41], "thickness_Å": 5.6, "gauche_bonds_within_the_cell's_tails": 0, "each_molecule's_bonds_to_the_face_Å": ["O–Au 2.27, O–Au 2.28"], "packings_relaxed_with_the_potential": 51, "DFT's_other_packings_above_it_eV_per_molecule": [0.0, 0.09]}, {"molecules_per_nm²": 3.92, "area_per_molecule_Å²": 25.5, "molecules_in_the_cell": 2, "k_points": "4×9", "energy_of_the_equation_per_molecule_eV": {"rev-vdW-DF2": 0.57, "r²SCAN+rVV10": 0.53, "optB88-vdW": 0.44, "BEEF-vdW": 0.96}, "energy_per_area_in_rev-vdW-DF2_eV_per_nm²": 2.2, "change_of_work_function_eV": {"rev-vdW-DF2": -1.02, "r²SCAN+rVV10": -0.9, "optB88-vdW": -0.97, "BEEF-vdW": -0.81}, "work_function_of_the_clean_slab_eV": {"rev-vdW-DF2": 5.49, "r²SCAN+rVV10": 5.3, "optB88-vdW": 5.5, "BEEF-vdW": 5.39}, "tilt_of_each_tail_degrees": [54, 41], "thickness_Å": 5.2, "gauche_bonds_within_the_cell's_tails": 0, "each_molecule's_bonds_to_the_face_Å": ["O–Au 2.28, O–Au 2.36", "O–Au 2.26, O–Au 2.30, O–Au 2.39"], "packings_relaxed_with_the_potential": 73, "DFT's_other_packings_above_it_eV_per_molecule": [0.02, 0.05]}], "between_the_densities": {"molecules_per_nm²_with_the_lowest_energy_per_molecule": {"rev-vdW-DF2": 4.58, "r²SCAN+rVV10": 4.58, "optB88-vdW": 4.58, "BEEF-vdW": 4.58}, "one_density_is_within_0.05_eV_of_the_lowest_in_every_method": true, "energy_of_each_added_molecule_eV": {"from 3.92 to 4.58 per nm²": {"rev-vdW-DF2": 0.5, "r²SCAN+rVV10": 0.5, "optB88-vdW": 0.1, "BEEF-vdW": 0.4}, "from 4.58 to 5.49 per nm²": {"rev-vdW-DF2": 0.8, "r²SCAN+rVV10": 0.7, "optB88-vdW": 0.7, "BEEF-vdW": 1.8}}, "note": "An added molecule's energy is a small difference between two layers, which magnifies their errors several times."}, "structure_of_one_layer": {"molecules_per_nm²": 4.58, "cell_Å": [[-0.0, 5.022, 0.0], [-4.349, -2.511, 0.0], [0.0, 0.0, 30.0]], "atoms_Å": ["Au -2.90 1.67 1.00 held", "Au -1.45 0.84 3.37 held", "Au -0.01 -0.03 5.76", "Au -2.83 1.54 8.22", "Au -1.45 -0.84 1.00 held", "Au 0.00 3.35 3.37 held", "Au -2.87 0.03 5.76", "Au -1.30 -0.82 8.19", "Au 0.00 1.67 1.00 held", "Au -2.90 -1.67 3.37 held", "Au -1.46 2.52 5.74", "Au 0.05 1.65 8.03", "O -6.65 -4.50 9.86", "C -5.82 -4.84 10.98", "C -5.39 -3.58 11.71", "C -4.63 -3.87 13.01", "C -4.27 -2.60 13.77", "H -4.93 -5.42 10.66", "H -6.41 -5.50 11.65", "H -4.77 -2.97 11.03", "H -6.30 -2.98 11.93", "H -5.24 -4.53 13.65", "H -3.71 -4.44 12.77", "H -3.68 -1.91 13.14", "H -3.69 -2.81 14.68", "H -5.18 -2.06 14.08"]}, "run_times": ["rev-vdW-DF2 relaxation of a molecule in VASP, with the learned potential PET-MAD-S choosing the steps, 2 runs (15 atoms): 256 to 331 s each on 32 vCPUs (AMD EPYC).", "single points of a molecule in VASP, in rev-vdW-DF2, optB88-vdW, BEEF-vdW (15 atoms): 272 s on 32 vCPUs (AMD EPYC).", "single points of a molecule in VASP, in r²SCAN+rVV10 (15 atoms): 201 s on 32 vCPUs (AMD EPYC).", "rev-vdW-DF2 relaxation of a molecule in VASP, with the learned potential PET-MAD-S choosing the steps (2 atoms): 160 s on 8 vCPUs (AMD EPYC).", "single points of a molecule in VASP, in rev-vdW-DF2, optB88-vdW, BEEF-vdW (2 atoms): 206 s on 8 vCPUs (AMD EPYC).", "single points of a molecule in VASP, in r²SCAN+rVV10 (2 atoms): 183 s on 8 vCPUs (AMD EPYC).", "search over packings with the learned potential PET-MAD-S and D3, 2 runs (48 to 56 atoms): 248 to 279 s each on 32 vCPUs (AMD EPYC, Intel Xeon).", "rev-vdW-DF2 relaxation in VASP, with the learned potential PET-MAD-S choosing the steps, 12 runs (12 to 48 atoms): 320 to 2,913 s each on 16 vCPUs (AMD EPYC, Intel Xeon).", "single points in VASP, in rev-vdW-DF2, optB88-vdW, BEEF-vdW, 5 runs (12 to 48 atoms): 561 to 3,706 s each on 16 vCPUs (AMD EPYC).", "single points in VASP, in r²SCAN+rVV10, 6 runs (12 to 56 atoms): 1,080 to 3,794 s each on 32 vCPUs (AMD EPYC).", "single points in VASP, in rev-vdW-DF2, with spin, 2 runs (26 to 48 atoms): 387 to 1,163 s each on 16 vCPUs (AMD EPYC, Intel Xeon).", "search over packings with the learned potential PET-MAD-S and D3 (26 atoms): 96 s on 16 vCPUs (AMD EPYC).", "rev-vdW-DF2 relaxation in VASP, with the learned potential PET-MAD-S choosing the steps, 3 runs (56 atoms): 638 to 841 s each on 32 vCPUs (AMD EPYC).", "single points in VASP, in rev-vdW-DF2, optB88-vdW, BEEF-vdW (56 atoms): 2,114 s on 32 vCPUs (AMD EPYC).", "single points in VASP, in rev-vdW-DF2, with spin (56 atoms): 447 s on 32 vCPUs (AMD EPYC)."]}